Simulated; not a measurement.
{"material": "P6/mmm YGa₂(11-20) on Pbam Pb₃O₄(110)", "family": "metals on semiconductors and insulators", "design": {"substrate": "Pb3O4", "film": "YGa2", "fit": 1}, "method": "One abrupt interface between two stoichiometric slabs in vacuum, at 0 K, with the film strained to the substrate. Indices are on the axes of each space group's standard setting. Each crystal was relaxed beforehand in r²SCAN+rVV10 in VASP. The learned potential PET-MAD ranked its faces and endings, and with D3 chose the arrangement, and but for magnetic metals and some other magnets set the film's thinning and inner displacements and each slab's far face, which DFT holds as they are. r²SCAN+rVV10 in our DFT code (PAW, 480 eV, dipole correction) relaxed up to 6 Å on each side of the interface, and the same atoms of each slab alone, for up to three pairs of endings. The values are those of the pair with the highest work of separation less the cost of its two cuts, which is the potential's less what the bare slabs gain in DFT. Band edges are those of the unstrained bulk crystals in HSE06, plus any spin–orbit shift from r²SCAN in VASP, lined up by the atoms' potentials in each slab's middle, and followed to the interface along any field there.", "check_against_measurements": {"summary": "The barriers were compared with published measurements on 249 pairs, whatever face was measured and with a pair's two barriers related by its measured gap, and were 0.45 eV off for electrons and 0.53 for holes (root mean square), with the largest misses on wide gaps. Their differences between two substrates under one metal beat predicting none, though for electrons only narrowly without the gaps of over 5 eV, but those between two metals on one substrate didn't: they were 0.44 eV off against 0.38, though 70% of those measured at 0.2 eV or more had the right sign. The works were compared with those of 62 pairs, mostly from liquid drops on ceramics or glass and then raised by 28% (the median by which the solid metals' calculated surface energies exceed their liquids' measured surface tensions), and were 0.76 J/m² too high on average, most of all on nitrides, SiC and diamond, and their differences were worse than predicting none (1.04 against 0.54 J/m²). The dipole is unchecked. Where two metals' barriers were calculated to differ by 0.65 eV or more, the measured difference was typically a third of that, so a ranking of metals is the calculation's, and may not hold in real contacts. The 25 electron barriers that were calculated at 0.6 eV or less, with 1.5 eV or more for holes, were 0.5 eV too low on average. About a fifth of the library was added after this comparison: most of its magnets, ordered alloys and semimetals, every crystal of over 24 atoms, and those with Pr, Nd or a noble gas. Eleven electron barriers with those metals, seven of them Cr's, were then 0.77 eV off, or 0.43 without Cr on BN, which was 2.2 eV too low. Three more were stopped unfinished.", "properties": {"electron barrier": {"bar": "missed, with an error in a change of substrate of 0.63 eV, against a bar of 0.40 and 1.31 for predicting no change", "least_change_taken_as_resolved": "0.65 eV"}, "hole barrier": {"bar": "missed, with an error in a change of substrate of 0.80 eV, against a bar of 0.40 and 1.71 for predicting no change", "least_change_taken_as_resolved": "0.8 eV"}}, "failed": {"a barrier's change between two metals on one substrate": "an error of 0.44 eV, against a bar of 0.40 and 0.38 for predicting no change", "work of separation": "an error in a change of 1.04 J/m², against a bar of 0.45 and 0.54 for predicting no change"}}, "known_limit": "Against measurements of liquid metals on crystals with a gap, this method's works of separation did worse than predicting no change. They are those of ideal, clean faces, and can be many times the measured ones, above all on diamond, SiC and nitrides.", "warnings": ["Nothing tests how far the two crystals would react in time, or whether this interface could be grown. Other faces, endings or oxygen contents can give very different values."], "caution": "Some of these results are doubtful; see the notes after them.", "substrate": {"formula": "Pb3O4", "space_group": "Pbam", "lattice_lengths_A": [6.808, 9.883, 3.439], "face": "(110)", "cells_in_the_ending": 1, "outer_planes_before_relaxing": "Pb₂O, O at 0.5 Å, O₂ at 1.6 Å, Pb₂O at 2.0 Å", "on_the_relaxed_bare_face": "each element's outermost atom lies at a depth of 0.0 Å for O and 0.1 Å for Pb", "hse06_gap_eV": 1.74, "r2scan_rvv10_gap_without_spin_orbit_coupling_eV": 1.23, "spin_orbit_coupling_included": true, "bare_ionisation_energy_eV": 5.57, "bare_electron_affinity_eV": 3.83}, "film": {"formula": "YGa2", "space_group": "P6/mmm", "lattice_lengths_A": [4.164, 4.164, 4.111], "face": "(11-20)", "cells_in_the_ending": 1, "outer_planes_before_relaxing": "YGa₂, YGa₂ at 2.1 Å", "on_the_relaxed_bare_face": "each element's outermost atom lies at a depth of 0.0 Å for Ga and 0.4 Å for Y", "note": "The lattice lengths are the unstrained crystal's, and the bare levels the strained film's.", "bare_work_function_eV": 4.31}, "fit": "3 cells of YGa₂(11-20) on 2 of Pb₃O₄(110), with [1-100] along [001], in 82.5 Å² and 166 atoms; the film is strained by −2.7% and −4.6% in the plane and +2.4% along its normal", "values": {"electron_barrier_eV": -0.01, "hole_barrier_eV": 1.76, "work_of_separation_J_per_m2": 1.45, "shortest_distance_across_A": 1.85, "interface_dipole_eV": 0.49}, "standard_errors": {"electron_barrier_eV": 0.2, "hole_barrier_eV": 0.2, "interface_dipole_eV": 0.2}, "definitions": {"electron_barrier_eV": "The substrate's conduction edge less the Fermi level.", "hole_barrier_eV": "The Fermi level less the substrate's valence edge.", "work_of_separation_J_per_m2": "The energy to part the interface into two relaxed slabs, with the film still strained.", "shortest_distance_across_A": "The shortest distance between an atom of the substrate and one of the film.", "interface_dipole_eV": "How far joining raises the film's levels against the substrate's, from where a common vacuum level puts them.", "standard_errors": "Rough allowances for tied endings, a field in a slab, charge in r²SCAN's bands or a semimetal's gap on the k-mesh. They aren't statistical, and leave out the method's own error."}, "search": ["the learned potential PET-MAD, with D3's dispersion, relaxed 32 placings, and has a work of separation of 1.63 J/m² for this one", "Pb₃O₄ ends, before relaxing and in one cell of its face, in Pb₂O, O at 0.5 Å, O₂ at 1.6 Å, Pb₂O at 2.0 Å", "YGa₂ ends, before relaxing and in one cell of its face, in YGa₂, YGa₂ at 2.1 Å"], "other_endings": [], "bonding": "shortest distance across 1.85 Å (Ga–O, the film's atom first); contacts within 1.17 times their covalent radii and 0.7 Å of both atoms' shortest: Ga–O 2.4 per nm² at 1.85–1.86 Å, Y–O 6.1 per nm² at 2.12–2.24 Å, Ga–Pb 2.4 per nm² at 2.79–2.82 Å, Y–Pb 1.2 per nm² at 3.31 Å", "structure": {"cell_A": [[6.878, 0.0, 0.0], [0.0, 12.001, 0.0], [0.0, 0.0, 48.0]], "symbols": "O Pb Pb O O O Pb Pb O O O Pb Pb O O Pb Pb O O O Pb Pb O O O Pb Pb O O Pb Pb O O O Pb Pb O O O Pb Pb O O Pb Pb O O O Pb Pb O O O Pb Pb O O Pb Pb O O O Pb Pb O O O Pb Pb O O Pb Pb O O O Pb Pb O O O Pb Pb O O Pb Pb O O O Pb Pb O O O Pb Pb O O Pb Pb O O O Pb Pb O O O Pb Pb O Y Ga Ga Y Ga Ga Y Ga Ga Y Ga Ga Y Ga Ga Y Ga Ga Y Ga Ga Y Ga Ga Y Ga Ga Y Ga Ga Y Ga Ga Y Ga Ga Y Ga Ga Y Ga Ga Y Ga Ga Y Ga Ga Y Ga Ga Y Ga Ga", "substrate_atoms": 112, "positions_from_the_learned_potential_A": [[6.88, 10.56, 6.65], [1.72, 3.04, 6.79], [1.72, 9.08, 6.87], [1.72, 5.42, 7.14], [1.72, 1.0, 8.11], [0.0, 3.39, 8.24], [6.88, 11.63, 8.48], [0.0, 5.6, 8.48], [6.88, 7.76, 8.76], [1.72, 10.24, 8.9], [1.72, 5.71, 9.94], [1.72, 2.17, 10.26], [1.72, 8.1, 10.31], [0.0, 0.59, 10.41], [0.0, 6.72, 12.21], [1.72, 11.21, 12.33], [1.72, 5.15, 12.41], [1.72, 1.62, 12.71], [1.72, 9.09, 13.72], [0.0, 11.58, 13.87], [0.0, 7.72, 14.13], [0.0, 1.72, 14.13], [0.0, 3.87, 14.38], [1.72, 6.36, 14.53], [1.72, 1.83, 15.54], [1.72, 10.3, 15.84], [1.72, 4.24, 15.92], [0.0, 8.73, 16.04], [0.0, 2.86, 17.82], [1.72, 7.34, 17.93], [1.72, 1.28, 18.02], [1.72, 9.76, 18.32], [1.72, 5.22, 19.33], [0.0, 7.71, 19.48], [0.0, 3.86, 19.73], [0.0, 9.86, 19.73], [0.0, 0.01, 19.99], [1.72, 2.5, 20.14], [1.72, 9.97, 21.15], [1.72, 6.44, 21.44], [1.72, 0.38, 21.53], [0.0, 4.86, 21.65], [6.81, 10.91, 23.76], [1.67, 3.02, 23.95], [1.71, 9.43, 23.67], [1.65, 5.97, 23.93], [1.84, 1.24, 25.29], [6.69, 3.76, 25.15], [0.06, 11.91, 25.82], [6.85, 5.98, 25.29], [6.76, 8.13, 25.84], [1.89, 10.43, 25.86], [1.68, 5.88, 26.74], [1.59, 4.03, 28.09], [1.75, 8.6, 27.19], [5.98, 1.49, 29.16], [3.44, 10.56, 6.65], [5.16, 3.04, 6.79], [5.16, 9.08, 6.87], [5.16, 5.42, 7.14], [5.16, 1.0, 8.11], [3.44, 3.39, 8.24], [3.44, 11.63, 8.48], [3.44, 5.6, 8.48], [3.44, 7.76, 8.76], [5.16, 10.24, 8.9], [5.16, 5.71, 9.94], [5.16, 2.17, 10.26], [5.16, 8.1, 10.31], [3.44, 0.59, 10.41], [3.44, 6.72, 12.21], [5.16, 11.21, 12.33], [5.16, 5.15, 12.41], [5.16, 1.62, 12.71], [5.16, 9.09, 13.72], [3.44, 11.58, 13.87], [3.44, 7.72, 14.13], [3.44, 1.72, 14.13], [3.44, 3.87, 14.38], [5.16, 6.36, 14.53], [5.16, 1.83, 15.54], [5.16, 10.3, 15.84], [5.16, 4.24, 15.92], [3.44, 8.73, 16.04], [3.44, 2.86, 17.82], [5.16, 7.34, 17.93], [5.16, 1.28, 18.02], [5.16, 9.76, 18.32], [5.16, 5.22, 19.33], [3.44, 7.71, 19.48], [3.44, 3.86, 19.73], [3.44, 9.86, 19.73], [3.44, 0.01, 19.99], [5.16, 2.5, 20.14], [5.16, 9.97, 21.15], [5.16, 6.44, 21.44], [5.16, 0.38, 21.53], [3.44, 4.86, 21.65], [3.55, 10.88, 23.58], [5.13, 3.62, 23.18], [5.21, 9.36, 23.41], [5.15, 5.87, 23.85], [4.96, 1.34, 25.16], [3.5, 3.84, 25.05], [3.47, 11.87, 25.49], [3.38, 5.99, 25.23], [3.51, 8.08, 25.7], [4.59, 10.86, 27.06], [5.12, 5.83, 26.65], [5.03, 3.09, 26.58], [5.09, 8.08, 27.3], [3.45, 1.14, 29.1], [1.33, 3.32, 41.05], [5.99, 5.32, 41.35], [3.55, 5.32, 41.35], [4.77, 3.32, 39.0], [2.53, 5.32, 39.04], [0.12, 5.32, 39.04], [1.33, 3.32, 36.87], [5.95, 5.33, 36.86], [3.59, 5.33, 36.86], [4.76, 3.34, 34.73], [2.51, 5.36, 34.69], [0.15, 5.32, 34.7], [1.31, 3.33, 32.7], [5.96, 5.4, 32.51], [3.57, 5.2, 32.48], [4.47, 2.83, 30.06], [2.52, 5.56, 30.28], [0.01, 5.03, 30.26], [1.33, 7.32, 41.05], [5.99, 9.33, 41.35], [3.55, 9.32, 41.35], [4.77, 7.32, 39.0], [2.53, 9.32, 39.04], [0.12, 9.32, 39.04], [1.33, 7.32, 36.87], [5.95, 9.33, 36.86], [3.59, 9.33, 36.86], [4.77, 7.31, 34.68], [2.5, 9.32, 34.75], [0.13, 9.27, 34.7], [1.34, 7.35, 32.48], [5.96, 9.52, 32.48], [3.59, 9.24, 32.62], [4.77, 7.47, 30.55], [2.67, 9.75, 30.34], [0.21, 9.28, 30.25], [1.33, 11.32, 41.05], [5.99, 1.32, 41.35], [3.55, 1.32, 41.35], [4.77, 11.32, 39.0], [2.53, 1.32, 39.04], [0.12, 1.32, 39.04], [1.33, 11.32, 36.87], [5.95, 1.33, 36.86], [3.59, 1.33, 36.86], [4.77, 11.32, 34.77], [2.51, 1.32, 34.72], [0.12, 1.37, 34.7], [1.36, 11.29, 32.8], [5.94, 1.15, 32.5], [3.57, 1.35, 32.54], [4.95, 11.54, 28.99], [2.32, 0.42, 30.4], [0.4, 1.92, 30.42]], "relaxed_positions_A": [[6.88, 10.56, 6.65], [1.72, 3.04, 6.79], [1.72, 9.08, 6.87], [1.72, 5.42, 7.14], [1.72, 1.0, 8.11], [0.0, 3.39, 8.24], [6.88, 11.63, 8.48], [0.0, 5.6, 8.48], [6.88, 7.76, 8.76], [1.72, 10.24, 8.9], [1.72, 5.71, 9.94], [1.72, 2.17, 10.26], [1.72, 8.1, 10.31], [0.0, 0.59, 10.41], [0.0, 6.72, 12.21], [1.72, 11.21, 12.33], [1.72, 5.15, 12.41], [1.72, 1.62, 12.71], [1.72, 9.09, 13.72], [0.0, 11.58, 13.87], [0.0, 7.72, 14.13], [0.0, 1.72, 14.13], [0.0, 3.87, 14.38], [1.72, 6.36, 14.53], [1.72, 1.83, 15.54], [1.72, 10.3, 15.84], [1.72, 4.24, 15.92], [0.0, 8.73, 16.04], [0.0, 2.86, 17.82], [1.72, 7.34, 17.93], [1.72, 1.28, 18.02], [1.72, 9.76, 18.32], [1.72, 5.22, 19.33], [0.0, 7.71, 19.48], [0.0, 3.86, 19.73], [0.0, 9.86, 19.73], [0.0, 0.01, 19.99], [1.72, 2.5, 20.14], [1.72, 9.97, 21.15], [1.72, 6.44, 21.44], [1.72, 0.38, 21.53], [0.0, 4.86, 21.65], [6.82, 10.97, 23.81], [1.68, 3.11, 23.96], [1.73, 9.47, 23.84], [1.64, 5.97, 23.91], [1.88, 1.29, 25.24], [6.68, 3.82, 25.15], [0.1, 12.01, 25.87], [6.84, 6.06, 25.3], [6.73, 8.21, 25.77], [1.92, 10.5, 25.93], [1.68, 5.98, 26.73], [1.59, 4.02, 28.05], [1.71, 8.59, 27.32], [5.97, 1.45, 29.08], [3.44, 10.56, 6.65], [5.16, 3.04, 6.79], [5.16, 9.08, 6.87], [5.16, 5.42, 7.14], [5.16, 1.0, 8.11], [3.44, 3.39, 8.24], [3.44, 11.63, 8.48], [3.44, 5.6, 8.48], [3.44, 7.76, 8.76], [5.16, 10.24, 8.9], [5.16, 5.71, 9.94], [5.16, 2.17, 10.26], [5.16, 8.1, 10.31], [3.44, 0.59, 10.41], [3.44, 6.72, 12.21], [5.16, 11.21, 12.33], [5.16, 5.15, 12.41], [5.16, 1.62, 12.71], [5.16, 9.09, 13.72], [3.44, 11.58, 13.87], [3.44, 7.72, 14.13], [3.44, 1.72, 14.13], [3.44, 3.87, 14.38], [5.16, 6.36, 14.53], [5.16, 1.83, 15.54], [5.16, 10.3, 15.84], [5.16, 4.24, 15.92], [3.44, 8.73, 16.04], [3.44, 2.86, 17.82], [5.16, 7.34, 17.93], [5.16, 1.28, 18.02], [5.16, 9.76, 18.32], [5.16, 5.22, 19.33], [3.44, 7.71, 19.48], [3.44, 3.86, 19.73], [3.44, 9.86, 19.73], [3.44, 0.01, 19.99], [5.16, 2.5, 20.14], [5.16, 9.97, 21.15], [5.16, 6.44, 21.44], [5.16, 0.38, 21.53], [3.44, 4.86, 21.65], [3.58, 10.92, 23.61], [5.13, 3.62, 23.3], [5.25, 9.4, 23.49], [5.14, 5.89, 23.82], [4.98, 1.4, 25.25], [3.5, 3.9, 25.06], [3.5, 11.92, 25.52], [3.37, 6.07, 25.24], [3.48, 8.17, 25.63], [4.71, 10.8, 26.97], [5.09, 5.88, 26.63], [5.04, 3.21, 26.68], [5.06, 8.28, 27.26], [3.44, 1.1, 28.95], [1.33, 3.31, 40.98], [5.98, 5.31, 41.27], [3.54, 5.31, 41.27], [4.76, 3.31, 38.92], [2.53, 5.31, 38.96], [0.12, 5.31, 38.97], [1.33, 3.31, 36.8], [5.94, 5.31, 36.78], [3.58, 5.31, 36.78], [4.76, 3.31, 34.71], [2.52, 5.38, 34.6], [0.16, 5.31, 34.63], [1.29, 3.3, 32.65], [5.95, 5.5, 32.44], [3.62, 5.02, 32.4], [4.42, 2.8, 29.98], [2.49, 5.47, 30.26], [-0.02, 4.82, 30.22], [1.33, 7.31, 40.98], [5.98, 9.31, 41.27], [3.54, 9.31, 41.27], [4.76, 7.31, 38.92], [2.53, 9.31, 38.96], [0.12, 9.31, 38.97], [1.33, 7.31, 36.8], [5.94, 9.31, 36.78], [3.58, 9.31, 36.78], [4.77, 7.31, 34.62], [2.49, 9.31, 34.67], [0.13, 9.24, 34.61], [1.34, 7.37, 32.42], [5.92, 9.62, 32.38], [3.59, 9.2, 32.54], [4.75, 7.42, 30.44], [2.67, 9.73, 30.27], [0.19, 9.3, 30.18], [1.33, 11.31, 40.98], [5.98, 1.31, 41.27], [3.54, 1.31, 41.27], [4.76, 11.31, 38.92], [2.53, 1.31, 38.96], [0.12, 1.31, 38.97], [1.33, 11.31, 36.8], [5.94, 1.31, 36.78], [3.58, 1.31, 36.78], [4.77, 11.3, 34.73], [2.5, 1.27, 34.65], [0.13, 1.37, 34.64], [1.36, 11.29, 32.7], [5.92, 1.09, 32.47], [3.56, 1.38, 32.47], [4.98, 11.52, 28.95], [2.35, 0.4, 30.29], [0.36, 1.86, 30.37]], "largest_force_eV_per_A": 0.078}, "notes_on_the_results": {"warnings": ["The Fermi level has reached r²SCAN's own conduction band, whose carriers hold it back, so the barriers are less sure. The edges are read just behind the relaxed atoms.", "A negative barrier's size isn't reliable, since the edges were corrected after the charge had settled, and the k-mesh misses the band's extremum. It means that there is little or no barrier, and that the other is about the gap.", "The joined cell has rearranged, moving an atom of O in Pb₃O₄ by 2.1 Å and an atom of Y in YGa₂ by 1.5 Å, and another search could end elsewhere.", "The crystals have begun to react or mix, and the values include that. These atoms have lost at least half of their shortest bonds to their own crystal, and are bonded to the other: 1 Pb of Pb₃O₄ (from O to Ga), 2 O of Pb₃O₄ (from Pb to Ga) and 1 Y of YGa₂ (from Ga to O)."]}, "run_times": ["structure search with the learned potential PET-MAD and D3 (166 atoms): 603 s on 16 vCPUs (AMD EPYC).", "r²SCAN+rVV10 potentials and edges of a bulk crystal in our DFT code (14 atoms): 8 s on 16 vCPUs (AMD EPYC).", "HSE06 band edges of a bulk crystal in our DFT code (14 atoms): 11 s on 16 vCPUs (Intel Xeon).", "r²SCAN+rVV10 relaxation of a slab in our DFT code, 3 runs (54 to 166 atoms): 87 to 564 s each on 16 vCPUs (AMD EPYC, Intel Xeon).", "r²SCAN+rVV10 single point of a slab in our DFT code (166 atoms): 534 s on 60 vCPUs (Intel Xeon).", "r²SCAN+rVV10 single point of a slab in our DFT code, 2 runs (54 to 112 atoms): 83 to 146 s each on 16 vCPUs (AMD EPYC, Intel Xeon)."]}